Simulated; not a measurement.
{"material": "Pmmn Cu₃Sn(100) on P6₃/m Ca₅P₃O₁₂F(10-11)", "family": "metals on semiconductors and insulators", "design": {"substrate": "Ca5P3O12F", "film": "Cu3Sn", "fit": 1}, "method": "One abrupt interface between two stoichiometric slabs in vacuum, at 0 K, with the film strained to the substrate. Indices are on the axes of each space group's standard setting. Each crystal was relaxed beforehand in r²SCAN+rVV10 in VASP. The learned potential PET-MAD ranked its faces and endings, and with D3 chose the arrangement, and but for magnetic metals and some other magnets set the film's thinning and inner displacements and each slab's far face, which DFT holds as they are. r²SCAN+rVV10 in our DFT code (PAW, 480 eV, dipole correction) relaxed up to 6 Å on each side of the interface, and the same atoms of each slab alone, for up to three pairs of endings. The values are those of the pair with the highest work of separation less the cost of its two cuts, which is the potential's less what the bare slabs gain in DFT. Band edges are those of the unstrained bulk crystals in HSE06, plus any spin–orbit shift from r²SCAN in VASP, lined up by the atoms' potentials in each slab's middle, and followed to the interface along any field there.", "check_against_measurements": {"summary": "The barriers were compared with published measurements on 249 pairs, whatever face was measured and with a pair's two barriers related by its measured gap, and were 0.45 eV off for electrons and 0.53 for holes (root mean square), with the largest misses on wide gaps. Their differences between two substrates under one metal beat predicting none, though for electrons only narrowly without the gaps of over 5 eV, but those between two metals on one substrate didn't: they were 0.44 eV off against 0.38, though 70% of those measured at 0.2 eV or more had the right sign. The works were compared with those of 62 pairs, mostly from liquid drops on ceramics or glass and then raised by 28% (the median by which the solid metals' calculated surface energies exceed their liquids' measured surface tensions), and were 0.76 J/m² too high on average, most of all on nitrides, SiC and diamond, and their differences were worse than predicting none (1.04 against 0.54 J/m²). The dipole is unchecked. Where two metals' barriers were calculated to differ by 0.65 eV or more, the measured difference was typically a third of that, so a ranking of metals is the calculation's, and may not hold in real contacts. The 25 electron barriers that were calculated at 0.6 eV or less, with 1.5 eV or more for holes, were 0.5 eV too low on average. About a fifth of the library was added after this comparison: most of its magnets, ordered alloys and semimetals, every crystal of over 24 atoms, and those with Pr, Nd or a noble gas. Eleven electron barriers with those metals, seven of them Cr's, were then 0.77 eV off, or 0.43 without Cr on BN, which was 2.2 eV too low. Three more were stopped unfinished.", "properties": {"electron barrier": {"bar": "missed, with an error in a change of substrate of 0.63 eV, against a bar of 0.40 and 1.31 for predicting no change", "least_change_taken_as_resolved": "0.65 eV"}, "hole barrier": {"bar": "missed, with an error in a change of substrate of 0.80 eV, against a bar of 0.40 and 1.71 for predicting no change", "least_change_taken_as_resolved": "0.8 eV"}}, "failed": {"a barrier's change between two metals on one substrate": "an error of 0.44 eV, against a bar of 0.40 and 0.38 for predicting no change", "work of separation": "an error in a change of 1.04 J/m², against a bar of 0.45 and 0.54 for predicting no change"}}, "known_limit": "Against measurements of liquid metals on crystals with a gap, this method's works of separation did worse than predicting no change. They are those of ideal, clean faces, and can be many times the measured ones, above all on diamond, SiC and nitrides.", "warnings": ["Only those faces of Ca₅P₃O₁₂F that have small cells were tried, so it may have one of lower energy.", "Nothing tests how far the two crystals would react in time, or whether this interface could be grown. Other faces, endings or oxygen contents can give very different values."], "caution": "Some of these results are doubtful; see the notes after them.", "substrate": {"formula": "Ca5P3O12F", "space_group": "P6_3/m", "lattice_lengths_A": [9.32, 9.32, 6.859], "face": "(10-11)", "cells_in_the_ending": 1, "outer_planes_before_relaxing": "O, Ca at 0.4 Å, O₂ at 0.9 Å, CaPO at 1.3 Å (the cut goes through a plane of Ca₂, and leaves it partly filled, with Ca)", "on_the_relaxed_bare_face": "each element's outermost atom lies at a depth of 0.0 Å for O, 0.8 Å for Ca, 1.2 Å for F and 1.2 Å for P", "hse06_gap_eV": 7.54, "r2scan_rvv10_gap_without_spin_orbit_coupling_eV": 6.38, "spin_orbit_coupling_included": false, "bare_ionisation_energy_eV": 7.38, "bare_electron_affinity_eV": -0.16}, "film": {"formula": "Cu3Sn", "space_group": "Pmmn", "lattice_lengths_A": [4.282, 5.459, 4.757], "face": "(100)", "cells_in_the_ending": 1, "outer_planes_before_relaxing": "Cu₃Sn, Cu₃Sn at 2.1 Å", "on_the_relaxed_bare_face": "each element's outermost atom lies at a depth of 0.0 Å for Sn and 0.3 Å for Cu", "note": "The lattice lengths are the unstrained crystal's, and the bare levels the strained film's.", "bare_work_function_eV": 4.68}, "fit": "4 cells of Cu₃Sn(100) on 1 of Ca₅P₃O₁₂F(10-11), with [001] along [1-210], in 98.7 Å² and 264 atoms; the film is strained by −2.0% and −3.0% in the plane and +2.9% along its normal", "values": {"electron_barrier_eV": 3.74, "hole_barrier_eV": 3.8, "work_of_separation_J_per_m2": 0.54, "shortest_distance_across_A": 1.98, "interface_dipole_eV": 1.1}, "standard_errors": {}, "definitions": {"electron_barrier_eV": "The substrate's conduction edge less the Fermi level.", "hole_barrier_eV": "The Fermi level less the substrate's valence edge.", "work_of_separation_J_per_m2": "The energy to part the interface into two relaxed slabs, with the film still strained.", "shortest_distance_across_A": "The shortest distance between an atom of the substrate and one of the film.", "interface_dipole_eV": "How far joining raises the film's levels against the substrate's, from where a common vacuum level puts them."}, "search": ["the learned potential PET-MAD, with D3's dispersion, relaxed 32 placings, and has a work of separation of 0.65 J/m² for this one", "Ca₅P₃O₁₂F ends, before relaxing and in one cell of its face, in O, Ca at 0.4 Å, O₂ at 0.9 Å, CaPO at 1.3 Å (the cut goes through a plane of Ca₂, and leaves it partly filled, with Ca)", "Cu₃Sn ends, before relaxing and in one cell of its face, in Cu₃Sn, Cu₃Sn at 2.1 Å"], "other_endings": [], "bonding": "shortest distance across 1.98 Å (Cu–O, the film's atom first); contacts within 1.17 times their covalent radii and 0.7 Å of both atoms' shortest: Cu–O 1.0 per nm² at 1.98 Å, Sn–O 1.0 per nm² at 2.23 Å, Cu–Ca 3.0 per nm² at 3.03–3.35 Å, Sn–Ca 3.0 per nm² at 3.39–3.68 Å", "structure": {"cell_A": [[9.32, 0.0, 0.0], [4.66, 10.592, 0.0], [0.0, 0.0, 48.0]], "symbols": "O Ca O O P O Ca Ca F O O P O O O Ca O O P O Ca Ca O P O O Ca O O O P O O F Ca Ca O P O O O Ca Ca O O O P O Ca Ca F O O P O O O Ca O O P O Ca Ca O P O O Ca O O O P O O F Ca Ca O P O O O Ca Ca O O O P O Ca Ca F O O P O O O Ca O O P O Ca Ca O P O O Ca O O O P O O F Ca Ca O P O O O Ca Ca O O O P O Ca Ca F O O P O O O Ca O O P O Ca Ca O P O O Ca O O O P O O F Ca Ca O P O O Ca O Cu Cu Cu Sn Cu Cu Cu Sn Cu Cu Cu Sn Cu Cu Cu Sn Cu Cu Cu Sn Cu Cu Cu Sn Cu Cu Cu Sn Cu Cu Cu Sn Cu Cu Cu Sn Cu Cu Cu Sn Cu Cu Cu Sn Cu Cu Cu Sn Cu Cu Cu Sn Cu Cu Cu Sn Cu Cu Cu Sn Cu Cu Cu Sn Cu Cu Cu Sn Cu Cu Cu Sn Cu Cu Cu Sn Cu Cu Cu Sn Cu Cu Cu Sn Cu Cu Cu Sn Cu Cu Cu Sn Cu Cu Cu Sn", "substrate_atoms": 168, "positions_from_the_learned_potential_A": [[0.75, 0.37, 6.62], [13.19, 9.45, 7.4], [7.76, 10.39, 7.56], [9.15, 5.1, 7.7], [1.67, 0.18, 7.84], [7.36, 7.01, 7.75], [9.13, 2.87, 7.99], [11.49, 6.14, 8.46], [4.15, 7.11, 7.79], [5.38, 1.01, 8.53], [5.62, 9.68, 8.74], [8.39, 6.19, 8.49], [7.94, 0.85, 8.45], [6.86, 3.05, 8.7], [11.66, 8.7, 8.83], [9.26, 9.43, 8.91], [1.6, 1.49, 8.69], [9.55, 7.12, 9.0], [6.69, 1.57, 9.05], [2.02, 4.14, 9.56], [5.87, 7.46, 9.51], [3.62, 2.23, 9.67], [7.71, 5.69, 9.8], [11.91, 8.41, 10.33], [9.18, 3.08, 10.34], [7.64, 8.57, 10.54], [9.35, 0.66, 10.52], [6.77, 1.43, 10.59], [12.08, 6.88, 10.52], [10.63, 8.87, 11.04], [10.52, 3.68, 10.8], [3.86, 0.29, 10.84], [13.17, 9.11, 10.87], [4.71, 3.88, 10.87], [7.02, 3.85, 10.97], [9.24, 6.99, 11.4], [2.02, 2.56, 11.46], [7.71, 9.75, 11.53], [10.3, 4.85, 11.76], [5.47, 6.74, 11.79], [6.33, 10.27, 11.93], [3.49, 5.33, 12.21], [5.87, 0.15, 12.36], [7.65, 5.85, 12.68], [8.53, 9.31, 12.74], [8.44, 0.65, 12.76], [6.24, 6.3, 13.06], [7.44, 2.95, 13.09], [4.66, 9.06, 13.15], [2.38, 1.58, 13.55], [4.66, 1.62, 13.59], [10.1, 7.02, 13.67], [5.45, 5.14, 13.7], [8.23, 1.81, 13.74], [3.32, 7.12, 13.76], [11.31, 9.22, 13.92], [2.67, 4.0, 13.98], [9.32, 4.79, 14.02], [6.27, 7.47, 14.05], [9.59, 2.37, 14.22], [11.32, 7.73, 14.27], [6.54, 10.27, 14.81], [5.75, 3.15, 14.89], [8.23, 8.47, 14.9], [7.44, 1.35, 14.98], [2.66, 3.89, 15.51], [4.39, 9.24, 15.56], [7.71, 4.15, 15.73], [4.66, 6.83, 15.77], [11.31, 7.62, 15.81], [2.67, 2.39, 15.86], [10.66, 4.5, 16.03], [5.75, 9.81, 16.04], [8.53, 6.47, 16.08], [3.88, 4.6, 16.12], [9.32, 9.99, 16.2], [11.6, 10.04, 16.24], [9.32, 2.56, 16.64], [6.54, 8.67, 16.69], [7.74, 5.32, 16.73], [0.88, 0.38, 17.03], [5.45, 2.3, 17.04], [6.33, 5.77, 17.11], [3.47, 0.89, 17.46], [10.51, 6.29, 17.55], [7.65, 1.41, 17.9], [8.53, 4.87, 17.97], [3.78, 6.8, 17.99], [6.24, 1.85, 18.28], [12.1, 9.1, 18.32], [4.66, 4.62, 18.37], [7.04, 7.73, 18.77], [9.32, 7.77, 18.81], [10.1, 2.57, 18.89], [5.45, 0.7, 18.93], [3.57, 7.96, 18.97], [3.32, 2.68, 18.98], [11.31, 4.78, 19.15], [7.33, 10.15, 19.21], [9.32, 0.35, 19.24], [6.27, 3.03, 19.28], [4.93, 8.52, 19.45], [2.0, 3.29, 19.5], [6.54, 5.83, 20.03], [10.41, 9.3, 20.11], [8.23, 4.02, 20.13], [12.1, 7.5, 20.2], [7.32, 10.04, 20.74], [4.39, 4.8, 20.79], [12.37, 10.3, 20.96], [4.66, 2.39, 20.99], [1.99, 3.18, 21.03], [7.33, 8.54, 21.09], [1.34, 0.06, 21.26], [5.75, 5.37, 21.27], [8.53, 2.03, 21.31], [3.88, 0.16, 21.34], [9.32, 5.55, 21.43], [11.6, 5.6, 21.47], [4.66, 8.71, 21.87], [6.54, 4.22, 21.92], [7.74, 0.88, 21.96], [5.54, 6.53, 22.25], [10.14, 8.41, 22.22], [6.33, 1.34, 22.33], [8.11, 7.01, 22.62], [1.18, 1.84, 22.77], [12.32, 7.51, 23.12], [8.52, 0.43, 23.21], [3.73, 2.35, 23.29], [10.92, 8.01, 23.48], [2.63, 4.61, 23.57], [4.71, 0.18, 23.57], [6.94, 3.33, 24.04], [9.23, 3.25, 24.11], [5.48, 8.71, 24.16], [10.11, 6.89, 24.18], [3.46, 3.51, 24.26], [8.01, 8.88, 23.95], [1.98, 0.33, 24.46], [7.28, 5.72, 24.42], [4.64, 6.52, 24.47], [10.96, 9.2, 24.46], [4.78, 4.14, 24.74], [6.75, 9.4, 24.66], [6.4, 1.43, 25.23], [10.28, 4.89, 25.27], [12.82, 10.29, 25.38], [2.63, 3.04, 25.48], [7.29, 5.61, 25.97], [4.46, 0.09, 25.98], [2.87, 5.77, 26.31], [9.32, 8.34, 26.11], [7.02, 9.11, 26.16], [7.12, 4.13, 26.33], [6.03, 6.35, 26.48], [5.6, 1.02, 26.48], [3.69, 8.12, 26.24], [8.6, 6.19, 26.51], [0.41, 0.11, 26.97], [2.47, 1.05, 26.65], [4.8, 4.36, 27.11], [6.58, 0.16, 27.33], [12.28, 7.08, 27.13], [4.9, 2.12, 27.25], [10.94, 7.59, 27.64], [5.56, 8.35, 27.61], [3.96, 6.78, 28.27], [9.41, 10.55, 41.04], [2.54, 1.3, 41.03], [2.54, 3.92, 41.04], [4.86, 2.61, 41.38], [1.78, 2.61, 38.92], [4.04, 1.33, 38.93], [4.04, 3.89, 38.93], [6.37, 10.55, 38.91], [9.37, 10.55, 36.75], [2.54, 1.29, 36.73], [2.54, 3.93, 36.73], [4.86, 2.61, 36.71], [1.85, 2.61, 34.54], [4.01, 1.28, 34.55], [4.02, 3.94, 34.54], [6.35, 10.56, 34.58], [9.42, 10.55, 32.37], [2.53, 1.24, 32.35], [2.52, 3.95, 32.38], [4.85, 2.59, 32.38], [1.83, 2.56, 30.18], [4.07, 1.29, 30.17], [4.01, 3.94, 30.27], [6.36, 10.55, 30.02], [4.76, 10.55, 41.04], [7.2, 1.3, 41.03], [7.2, 3.92, 41.04], [9.52, 2.61, 41.38], [6.44, 2.61, 38.92], [8.7, 1.33, 38.93], [8.7, 3.89, 38.93], [11.03, 10.55, 38.91], [4.71, 10.55, 36.75], [7.2, 1.29, 36.73], [7.2, 3.93, 36.73], [9.52, 2.61, 36.71], [6.51, 2.61, 34.55], [8.68, 1.28, 34.56], [8.68, 3.95, 34.54], [11.01, 10.55, 34.55], [4.76, 10.56, 32.39], [7.19, 1.24, 32.37], [7.17, 3.96, 32.38], [9.52, 2.62, 32.38], [6.43, 2.58, 30.23], [8.64, 1.29, 30.26], [8.66, 3.87, 30.25], [6.37, 0.01, 29.52], [9.41, 5.26, 41.04], [7.2, 6.59, 41.03], [7.2, 9.22, 41.04], [9.52, 7.9, 41.38], [6.44, 7.9, 38.92], [8.7, 6.63, 38.93], [8.7, 9.18, 38.93], [6.37, 5.26, 38.91], [9.37, 5.26, 36.75], [7.2, 6.58, 36.73], [7.2, 9.23, 36.73], [9.52, 7.91, 36.71], [6.49, 7.91, 34.53], [8.68, 6.59, 34.53], [8.67, 9.22, 34.54], [6.35, 5.26, 34.58], [9.42, 5.27, 32.38], [7.19, 6.53, 32.41], [7.19, 9.29, 32.4], [9.5, 7.92, 32.29], [6.63, 7.91, 30.36], [8.71, 6.56, 30.18], [8.73, 9.29, 30.14], [6.4, 5.25, 30.03], [4.76, 5.26, 41.04], [11.86, 6.59, 41.03], [11.86, 9.22, 41.04], [4.86, 7.9, 41.38], [11.1, 7.9, 38.92], [4.04, 6.63, 38.93], [13.36, 9.18, 38.93], [11.03, 5.26, 38.91], [4.71, 5.26, 36.75], [11.86, 6.58, 36.73], [11.86, 9.23, 36.73], [4.86, 7.91, 36.71], [11.15, 7.9, 34.51], [4.01, 6.59, 34.52], [13.33, 9.22, 34.54], [11.02, 5.26, 34.56], [4.75, 5.27, 32.34], [11.8, 6.53, 32.28], [11.8, 9.25, 32.36], [4.83, 7.91, 32.35], [10.98, 7.94, 29.97], [3.94, 6.61, 30.24], [13.22, 9.34, 30.32], [10.95, 5.16, 29.98]], "relaxed_positions_A": [[0.75, 0.37, 6.62], [13.19, 9.45, 7.4], [7.76, 10.39, 7.56], [9.15, 5.1, 7.7], [1.67, 0.18, 7.84], [7.36, 7.01, 7.75], [9.13, 2.87, 7.99], [11.49, 6.14, 8.46], [4.15, 7.11, 7.79], [5.38, 1.01, 8.53], [5.62, 9.68, 8.74], [8.39, 6.19, 8.49], [7.94, 0.85, 8.45], [6.86, 3.05, 8.7], [11.66, 8.7, 8.83], [9.26, 9.43, 8.91], [1.6, 1.49, 8.69], [9.55, 7.12, 9.0], [6.69, 1.57, 9.05], [2.02, 4.14, 9.56], [5.87, 7.46, 9.51], [3.62, 2.23, 9.67], [7.71, 5.69, 9.8], [11.91, 8.41, 10.33], [9.18, 3.08, 10.34], [7.64, 8.57, 10.54], [9.35, 0.66, 10.52], [6.77, 1.43, 10.59], [12.08, 6.88, 10.52], [10.63, 8.87, 11.04], [10.52, 3.68, 10.8], [3.86, 0.29, 10.84], [13.17, 9.11, 10.87], [4.71, 3.88, 10.87], [7.02, 3.85, 10.97], [9.24, 6.99, 11.4], [2.02, 2.56, 11.46], [7.71, 9.75, 11.53], [10.3, 4.85, 11.76], [5.47, 6.74, 11.79], [6.33, 10.27, 11.93], [3.49, 5.33, 12.21], [5.87, 0.15, 12.36], [7.65, 5.85, 12.68], [8.53, 9.31, 12.74], [8.44, 0.65, 12.76], [6.24, 6.3, 13.06], [7.44, 2.95, 13.09], [4.66, 9.06, 13.15], [2.38, 1.58, 13.55], [4.66, 1.62, 13.59], [10.1, 7.02, 13.67], [5.45, 5.14, 13.7], [8.23, 1.81, 13.74], [3.32, 7.12, 13.76], [11.31, 9.22, 13.92], [2.67, 4.0, 13.98], [9.32, 4.79, 14.02], [6.27, 7.47, 14.05], [9.59, 2.37, 14.22], [11.32, 7.73, 14.27], [6.54, 10.27, 14.81], [5.75, 3.15, 14.89], [8.23, 8.47, 14.9], [7.44, 1.35, 14.98], [2.66, 3.89, 15.51], [4.39, 9.24, 15.56], [7.71, 4.15, 15.73], [4.66, 6.83, 15.77], [11.31, 7.62, 15.81], [2.67, 2.39, 15.86], [10.66, 4.5, 16.03], [5.75, 9.81, 16.04], [8.53, 6.47, 16.08], [3.88, 4.6, 16.12], [9.32, 9.99, 16.2], [11.6, 10.04, 16.24], [9.32, 2.56, 16.64], [6.54, 8.67, 16.69], [7.74, 5.32, 16.73], [0.88, 0.38, 17.03], [5.45, 2.3, 17.04], [6.33, 5.77, 17.11], [3.47, 0.89, 17.46], [10.51, 6.29, 17.55], [7.65, 1.41, 17.9], [8.53, 4.87, 17.97], [3.78, 6.8, 17.99], [6.24, 1.85, 18.28], [12.1, 9.1, 18.32], [4.66, 4.62, 18.37], [7.04, 7.73, 18.77], [9.32, 7.77, 18.81], [10.1, 2.57, 18.89], [5.45, 0.7, 18.93], [3.57, 7.96, 18.97], [3.32, 2.68, 18.98], [11.31, 4.78, 19.15], [7.33, 10.15, 19.21], [9.32, 0.35, 19.24], [6.27, 3.03, 19.28], [4.93, 8.52, 19.45], [2.0, 3.29, 19.5], [6.54, 5.83, 20.03], [10.41, 9.3, 20.11], [8.23, 4.02, 20.13], [12.1, 7.5, 20.2], [7.32, 10.04, 20.74], [4.39, 4.8, 20.79], [12.37, 10.3, 20.96], [4.66, 2.39, 20.99], [1.99, 3.18, 21.03], [7.33, 8.54, 21.09], [1.34, 0.06, 21.26], [5.75, 5.37, 21.27], [8.53, 2.03, 21.31], [3.88, 0.16, 21.34], [9.32, 5.55, 21.43], [11.6, 5.6, 21.47], [4.66, 8.71, 21.87], [6.54, 4.22, 21.92], [7.74, 0.88, 21.96], [5.54, 6.53, 22.25], [10.14, 8.4, 22.21], [6.32, 1.33, 22.32], [8.11, 7.01, 22.63], [1.18, 1.85, 22.79], [12.33, 7.51, 23.11], [8.52, 0.43, 23.21], [3.72, 2.35, 23.27], [10.92, 8.0, 23.47], [2.63, 4.61, 23.55], [4.71, 0.19, 23.59], [6.93, 3.34, 24.05], [9.23, 3.29, 24.1], [5.5, 8.71, 24.12], [10.1, 6.88, 24.16], [3.45, 3.51, 24.24], [8.03, 8.88, 23.96], [2.0, 0.33, 24.45], [7.24, 5.73, 24.41], [4.66, 6.52, 24.48], [10.95, 9.2, 24.44], [4.78, 4.12, 24.73], [6.76, 9.4, 24.65], [6.36, 1.43, 25.21], [10.32, 4.9, 25.29], [12.79, 10.3, 25.39], [2.61, 3.03, 25.45], [7.29, 5.6, 25.96], [4.44, 0.08, 26.0], [2.97, 5.76, 26.26], [9.3, 8.33, 26.08], [7.0, 9.11, 26.15], [7.11, 4.13, 26.31], [6.03, 6.35, 26.5], [5.58, 1.02, 26.48], [3.73, 8.13, 26.2], [8.61, 6.16, 26.48], [0.4, 0.12, 26.94], [2.46, 1.06, 26.65], [4.82, 4.37, 27.11], [6.58, 0.19, 27.32], [12.3, 7.08, 27.07], [4.89, 2.13, 27.25], [10.93, 7.55, 27.48], [5.54, 8.37, 27.62], [3.94, 6.82, 28.26], [9.4, 10.56, 41.16], [2.52, 1.3, 41.15], [2.52, 3.93, 41.15], [4.84, 2.62, 41.49], [1.76, 2.62, 39.03], [4.02, 1.34, 39.04], [4.02, 3.89, 39.04], [6.35, 10.56, 39.02], [9.35, 10.56, 36.86], [2.52, 1.29, 36.85], [2.52, 3.94, 36.85], [4.84, 2.62, 36.83], [1.84, 2.62, 34.63], [4.01, 1.29, 34.63], [4.01, 3.94, 34.61], [6.34, 10.56, 34.66], [9.43, 10.55, 32.43], [2.54, 1.24, 32.42], [2.51, 3.94, 32.44], [4.86, 2.58, 32.43], [1.83, 2.56, 30.22], [4.09, 1.28, 30.22], [4.02, 3.93, 30.32], [6.39, 10.54, 30.07], [4.74, 10.56, 41.16], [7.18, 1.3, 41.15], [7.18, 3.93, 41.15], [9.5, 2.62, 41.49], [6.42, 2.62, 39.03], [8.68, 1.34, 39.04], [8.68, 3.89, 39.04], [11.01, 10.56, 39.02], [4.69, 10.56, 36.86], [7.18, 1.29, 36.85], [7.18, 3.94, 36.85], [9.5, 2.62, 36.83], [6.5, 2.62, 34.63], [8.68, 1.3, 34.64], [8.67, 3.95, 34.61], [11.0, 10.56, 34.65], [4.76, 10.57, 32.46], [7.19, 1.23, 32.43], [7.17, 3.95, 32.44], [9.52, 2.61, 32.41], [6.44, 2.55, 30.27], [8.65, 1.29, 30.28], [8.67, 3.86, 30.25], [6.4, -0.01, 29.53], [9.4, 5.27, 41.16], [7.18, 6.6, 41.15], [7.18, 9.23, 41.15], [9.5, 7.91, 41.49], [6.42, 7.91, 39.03], [8.68, 6.64, 39.04], [8.68, 9.19, 39.04], [6.35, 5.27, 39.02], [9.35, 5.27, 36.86], [7.18, 6.59, 36.85], [7.18, 9.24, 36.85], [9.5, 7.91, 36.83], [6.48, 7.91, 34.62], [8.68, 6.6, 34.62], [8.66, 9.24, 34.64], [6.33, 5.26, 34.67], [9.41, 5.26, 32.42], [7.19, 6.52, 32.48], [7.19, 9.3, 32.46], [9.49, 7.92, 32.39], [6.65, 7.91, 30.41], [8.73, 6.58, 30.22], [8.77, 9.28, 30.21], [6.42, 5.25, 30.1], [4.74, 5.27, 41.16], [11.84, 6.6, 41.15], [11.84, 9.23, 41.15], [4.84, 7.91, 41.49], [11.08, 7.91, 39.03], [4.02, 6.64, 39.04], [13.34, 9.19, 39.04], [11.01, 5.27, 39.02], [4.69, 5.27, 36.86], [11.84, 6.59, 36.85], [11.84, 9.24, 36.85], [4.84, 7.91, 36.83], [11.15, 7.9, 34.62], [4.01, 6.59, 34.59], [13.33, 9.23, 34.62], [11.01, 5.27, 34.65], [4.76, 5.26, 32.39], [11.82, 6.52, 32.35], [11.81, 9.25, 32.44], [4.84, 7.91, 32.39], [11.02, 7.98, 30.19], [3.95, 6.63, 30.23], [13.24, 9.36, 30.38], [10.96, 5.17, 30.04]], "largest_force_eV_per_A": 0.066}, "notes_on_the_results": {"warnings": ["Ca₅P₃O₁₂F's bare levels, and so the dipole, are those of its partly filled plane, and may be far from a real surface's. So may the line-up, where the crystals hardly bond.", "Alone, the slab of Ca₅P₃O₁₂F has rearranged, moving an atom of F by 1.3 Å, much as in the joined cell. Its bare levels are that slab's, and the work is measured against it."]}, "run_times": ["structure search with the learned potential PET-MAD and D3 (264 atoms): 1,034 s on 16 vCPUs (AMD EPYC).", "r²SCAN+rVV10 potentials and edges of a bulk crystal in our DFT code (42 atoms): 20 s on 16 vCPUs (AMD EPYC).", "HSE06 band edges of a bulk crystal in our DFT code (42 atoms): 17 s on 60 vCPUs (AMD EPYC).", "r²SCAN+rVV10 relaxation of a slab in our DFT code, 3 runs (96 to 264 atoms): 112 to 3,507 s each on 16 vCPUs (AMD EPYC, Intel Xeon).", "r²SCAN+rVV10 single point of a slab in our DFT code (264 atoms): 872 s on 60 vCPUs (Intel Xeon).", "r²SCAN+rVV10 single point of a slab in our DFT code, 2 runs (96 to 168 atoms): 335 to 354 s each on 16 vCPUs (Intel Xeon)."]}